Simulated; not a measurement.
{"series": "Core-level shifts of Bi in α-Al₂O₃", "what_changes": "its site, its partner and the charge", "about": "These values are gathered from the members' own records, and the series may have further members that aren't given here. A pair of members is compared in the methods that have both. The methods disagree on it if two put it in opposite orders, each by more than any stated margin, and it's otherwise too close to tell if one is within that margin. Signs are counted likewise. A percentage is null where the mean size is within the margin. Agreement between methods doesn't show that they're right.", "quantities": [{"quantity": "its Bi 4f shift, against the line of Bi_Al(+2) in the same crystal, in eV", "methods_and_checks": ["Each is a ΔSCF shift in VASP, with a whole core hole, on r²SCAN's structure in a cell of 190 sites, and is positive for a higher binding energy. A small v is a vacancy. This method missed its lab check: r²SCAN's shifts of hosts' atoms were a mean 56% off those measured for the same bonds at surfaces, at interfaces and in films, mostly too large at charged defects and too small at neutral ones, and its shifts of guests were 89% off. That of Si–H in silicon had the wrong sign, and no metal's line was checked. Bi's PAW file holds its 5s and 5p shells frozen. It wasn't tested, but in our tests on gas molecules such files made W's and Pt's 4f shifts 31 and 4% larger than all-electron ΔSCF's in PySCF."], "members": [{"member": "Bi_Al(-2)", "note": "The Bi has 6 O at 2.15 to 2.77 Å.", "r²SCAN": -5.43, "HSE06": -5.66, "PBEsol": -5.14}, {"member": "Bi_Al(0)", "note": "The Bi has 6 O at 2.14 to 2.34 Å.", "r²SCAN": -2.39, "HSE06": -2.53, "PBEsol": -2.27}], "agreement": {"margin": 0.1, "all methods": {"on_each_member's_sign": {"agree": 2, "disagree": 0}, "on_each_pair's_order": {"agree": 1, "disagree": 0}}, "HSE06 against r²SCAN": {"on_each_member's_sign": {"agree": 2, "disagree": 0}, "on_each_pair's_order": {"agree": 1, "disagree": 0}, "mean_difference": -0.185, "mean_absolute_difference_as_percent_of_the_mean_size": 4.7, "mean_absolute_difference_in_changes_between_members_as_percent_of_their_mean_size": 3.0}, "PBEsol against r²SCAN": {"on_each_member's_sign": {"agree": 2, "disagree": 0}, "on_each_pair's_order": {"agree": 1, "disagree": 0}, "mean_difference": 0.205, "mean_absolute_difference_as_percent_of_the_mean_size": 5.2, "mean_absolute_difference_in_changes_between_members_as_percent_of_their_mean_size": 5.6}}}]}